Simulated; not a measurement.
{"material": "P2₁/c La₂Si₂O₇(001) on Ibam SiSe₂(110)", "family": "junctions of semiconductors and insulators", "design": {"substrate": "SiSe2", "film": "La2Si2O7", "fit": 1}, "method": "One abrupt interface between two stoichiometric slabs in vacuum, at 0 K, with the film strained to the substrate. Indices are on the axes of each space group's standard setting. Each crystal was relaxed beforehand in r²SCAN+rVV10 in VASP. The learned potential PET-MAD ranked its faces and endings, and with D3 chose the arrangement, and but for magnetic metals and some other magnets set the film's thinning and inner displacements and each slab's far face, which DFT holds as they are. r²SCAN+rVV10 in our DFT code (PAW, 480 eV, dipole correction) relaxed up to 6 Å on each side of the interface, and the same atoms of each slab alone, for up to three pairs of endings. The values are those of the pair with the highest work of separation less the cost of its two cuts, which is the potential's less what the bare slabs gain in DFT. That pair's bare film is then compared, by its shape, with a table, made once beforehand, of the substrates that this library's calculations relaxed for the same cut of its face. Here the most like of them lies clearly above the lowest in a cell that tiles this one, of those with no more paired anions. So the film is also started from that lowest slab, strained to fit, and relaxed and run in the same way as the search's. It ends 0.21 J/m² lower, so the work of separation, the film's bare levels and the dipole are that film's. The field that carries the film's band edges to the interface in the joined cell is still fitted with the search's own film. Band edges are those of the unstrained bulk crystals in HSE06, plus any spin–orbit shift, lined up by the atoms' potentials in each slab's middle, and followed to the interface along any field there. The spin–orbit shifts of SiSe₂ and La₂Si₂O₇ are from r²SCAN in VASP.", "check_against_measurements": {"summary": "The valence offsets were compared with published measurements on 103 pairs, whatever face was measured, and the conduction offsets on 40, many of them derived from measured gaps. They were 0.91 and 0.93 eV off (root mean square). Half of the valence offsets were within 0.38 eV, but 19 missed by over 1 eV, and the worst by 3.9 eV. Sorted afterwards, those with a face that is said to be made neutral by a partly filled plane, or with a warning of a field, did no better than predicting no change, and those with a gap of over 6 eV were about 1.2 eV off. The work and the dipole are unchecked. About a fifth of the library was added after this comparison: most of its magnets, ordered alloys and semimetals, every crystal of over 24 atoms, and those with Pr, Nd or a noble gas.", "properties": {"valence offset": {"bar": "missed, with a mean error in a change of 0.92 eV, against a bar of 0.35 and 1.76 for predicting no change", "least_change_taken_as_resolved": "0.95 eV"}, "conduction offset": {"bar": "missed, with a mean error in a change of 0.70 eV, against a bar of 0.35 and 1.42 for predicting no change", "least_change_taken_as_resolved": "0.95 eV"}}}, "known_limit": "Our DFT code often warns that a k-mesh, which is shifted off Γ, lacks the crystal's symmetry. For 107 bulk crystals with that warning, the HSE06 gaps were within 0.1 eV of VASP's. Its effect on the slabs is untested.", "warnings": ["Only those faces of La₂Si₂O₇ that have small cells were tried, so it may have one of lower energy.", "Nothing tests how far the two crystals would react in time, or whether this interface could be grown. Other faces, endings or oxygen contents can give very different values."], "caution": "Some of these results are doubtful; see the notes after them.", "substrate": {"formula": "SiSe2", "space_group": "Ibam", "lattice_lengths_A": [6.008, 9.642, 5.851], "face": "(110)", "cells_in_the_ending": 1, "outer_planes_before_relaxing": "Se, Se at 1.3 Å, Si₂ at 1.7 Å, Se at 2.2 Å", "on_the_relaxed_bare_face": "each element's outermost atom lies at a depth of 0.0 Å for Se and 1.7 Å for Si", "hse06_gap_eV": 2.65, "r2scan_rvv10_gap_without_spin_orbit_coupling_eV": 2.04, "spin_orbit_coupling_included": true, "bare_ionisation_energy_eV": 6.18, "bare_electron_affinity_eV": 3.53}, "film": {"formula": "La2Si2O7", "space_group": "P2_1/c", "lattice_lengths_A": [5.424, 8.746, 14.177], "face": "(001)", "cells_in_the_ending": 1, "outer_planes_before_relaxing": "LaO, O at 0.4 Å, SiO at 1.2 Å, LaO₂ at 2.4 Å", "on_the_relaxed_bare_face": "each element's outermost atom lies at a depth of 0.0 Å for O, 0.7 Å for Si and 1.6 Å for La", "note": "The lattice lengths are the unstrained crystal's, and the bare levels the strained film's.", "hse06_gap_eV": 6.95, "r2scan_rvv10_gap_without_spin_orbit_coupling_eV": 5.57, "spin_orbit_coupling_included": true, "bare_ionisation_energy_eV": 9.41, "bare_electron_affinity_eV": 2.46}, "fit": "2 cells of La₂Si₂O₇(001) on 3 of SiSe₂(110), with [110] along [1-13], in 99.7 Å² and 204 atoms; the film is strained by +4.7% and +0.4% in the plane and −1.7% along its normal", "values": {"valence_offset_eV": null, "conduction_offset_eV": null, "work_of_separation_J_per_m2": null, "shortest_distance_across_A": 2.75, "interface_dipole_eV": null, "alignment": null}, "standard_errors": {}, "definitions": {"valence_offset_eV": "The film's valence edge less the substrate's.", "conduction_offset_eV": "The film's conduction edge less the substrate's.", "work_of_separation_J_per_m2": "The energy to part the interface into two relaxed slabs, with the film still strained.", "shortest_distance_across_A": "The shortest distance between an atom of the substrate and one of the film.", "interface_dipole_eV": "How far joining raises the film's levels against the substrate's, from where a common vacuum level puts them."}, "search": ["SiSe₂ ends, before relaxing and in one cell of its face, in Se, Se at 1.3 Å, Si₂ at 1.7 Å, Se at 2.2 Å", "La₂Si₂O₇ ends, before relaxing and in one cell of its face, in LaO, O at 0.4 Å, SiO at 1.2 Å, LaO₂ at 2.4 Å"], "other_endings": ["with La₂Si₂O₇ ending in LaO₂, SiO at 0.9 Å, LaO₂ at 2.1 Å, O₂ at 2.4 Å, the search's own cells rank 0.02 J/m² behind in the same DFT, and that pair was taken no further"], "bonding": "shortest distance across 2.75 Å (O–Se, the film's atom first); contacts within 1.17 times their covalent radii and 0.7 Å of both atoms' shortest: La–Se 3.0 per nm² at 3.30–3.52 Å", "structure": {"cell_A": [[-8.776, -5.68, 0.0], [8.776, -5.68, 0.0], [0.0, 0.0, 53.76]], "symbols": "Se Se Si Si Se Se Se Se Si Si Se Se Se Se Si Si Se Se Se Se Si Si Se Se Se Se Si Si Se Se Se Se Si Si Se Se Se Se Si Si Se Se Se Se Si Si Se Se Se Se Si Si Se Se Se Se Si Si Se Se Se Se Si Si Se Se Se Se Si Si Se Se La O O Si O O La O O O Si Si O O O La O O Si La O O O O La Si O O La O O O Si Si O O O La O O Si La O O O O La Si O O La O O O Si Si O O O La O O Si O O La La O O Si O O La O O O Si Si O O O La O O Si La O O O O La Si O O La O O O Si Si O O O La O O Si La O O O O La Si O O La O O O Si Si O O O La O O Si O O La", "substrate_atoms": 72, "positions_from_the_learned_potential_A": [[-2.94, -2.11, 6.72], [-0.02, -0.12, 8.06], [4.37, -7.51, 8.44], [-1.48, -1.83, 8.45], [-0.02, -3.54, 8.8], [5.83, -7.23, 10.17], [-2.93, -5.34, 11.84], [0.0, -3.31, 13.11], [1.46, -5.01, 13.56], [-1.46, -5.01, 13.56], [5.85, -6.7, 14.02], [-2.93, -4.67, 15.28], [0.0, -2.84, 16.94], [5.85, -6.49, 18.21], [-1.46, -2.5, 18.66], [4.39, -8.18, 18.66], [-2.93, -4.2, 19.12], [0.0, -2.17, 20.38], [5.79, -5.86, 22.44], [-2.96, -4.16, 23.07], [-1.46, -5.77, 23.69], [1.37, -5.71, 24.15], [-0.05, -1.8, 24.3], [-0.3, -5.38, 25.6], [2.91, -2.11, 6.72], [-2.94, -5.8, 8.06], [1.44, -1.83, 8.44], [-4.41, -7.51, 8.45], [-2.95, -9.22, 8.8], [-5.87, -7.23, 10.17], [2.93, -5.34, 11.84], [-2.93, -8.99, 13.11], [7.31, -5.01, 13.56], [4.39, -5.01, 13.56], [-5.85, -6.7, 14.02], [2.93, -4.67, 15.28], [-2.93, -8.52, 16.94], [-5.85, -6.49, 18.21], [-4.39, -8.18, 18.66], [1.46, -2.5, 18.66], [2.93, -4.2, 19.12], [-2.93, -7.85, 20.38], [-6.04, -6.15, 21.95], [2.9, -3.97, 24.0], [4.39, -5.7, 24.21], [7.35, -5.69, 24.09], [-2.87, -7.57, 23.93], [5.91, -5.46, 25.92], [-0.02, -7.79, 6.72], [2.91, -5.8, 8.06], [-1.48, -7.51, 8.44], [1.44, -7.51, 8.45], [2.9, -9.22, 8.8], [-0.02, -7.23, 10.17], [0.0, -11.02, 11.84], [2.93, -8.99, 13.11], [-4.39, -5.01, 13.56], [-7.31, -5.01, 13.56], [-0.0, -6.7, 14.02], [0.0, -10.35, 15.28], [2.93, -8.52, 16.94], [-0.0, -6.49, 18.21], [1.46, -8.18, 18.66], [-1.46, -8.18, 18.66], [0.0, -9.88, 19.12], [2.93, -7.85, 20.38], [0.25, -6.01, 22.19], [0.07, -9.69, 23.76], [-7.33, -5.83, 23.81], [-4.36, -5.9, 23.46], [2.91, -7.43, 24.45], [-5.64, -5.7, 25.35], [0.57, -6.29, 46.89], [1.88, -4.61, 47.04], [2.28, -7.61, 47.04], [1.85, -8.92, 46.2], [0.26, -8.56, 45.85], [-0.56, -5.77, 44.89], [-1.63, -9.05, 44.58], [5.15, -4.68, 44.56], [2.7, -9.09, 44.83], [5.03, -7.86, 44.17], [-4.67, -3.52, 44.03], [-0.43, -6.07, 43.3], [-1.17, -7.45, 42.86], [1.12, -6.1, 42.83], [-1.24, -4.81, 42.62], [5.18, -6.1, 42.56], [-4.93, -3.9, 42.47], [3.3, -6.71, 41.43], [1.74, -6.31, 41.34], [-0.93, -9.03, 40.66], [1.08, -7.56, 40.53], [1.52, -4.94, 40.45], [6.0, -7.4, 40.39], [5.39, -4.83, 40.3], [3.45, -9.02, 40.19], [6.14, -6.03, 39.49], [-1.11, -5.52, 39.37], [-0.31, -8.51, 38.44], [0.83, -6.21, 38.33], [3.13, -7.56, 38.22], [5.49, -6.24, 38.02], [3.11, -4.95, 37.9], [3.95, -6.3, 37.52], [-0.36, -8.86, 36.86], [0.48, -4.53, 36.48], [-1.9, -8.93, 36.36], [0.46, -7.6, 36.17], [2.76, -8.94, 36.05], [3.91, -6.66, 35.95], [-4.08, -3.97, 35.02], [-2.56, -9.13, 34.89], [0.14, -6.14, 34.19], [-1.81, -4.65, 34.08], [-2.41, -7.76, 34.0], [-6.71, -4.54, 33.93], [2.52, -7.6, 33.85], [4.51, -6.13, 33.72], [1.81, -8.85, 33.05], [0.28, -8.37, 33.0], [-0.24, -5.53, 31.95], [-1.59, -9.03, 31.81], [4.83, -4.67, 31.73], [2.43, -9.06, 31.55], [4.73, -7.7, 31.5], [-4.79, -3.41, 31.08], [-0.5, -5.91, 30.39], [-1.4, -7.26, 30.25], [0.91, -5.89, 29.61], [-1.57, -4.77, 29.88], [5.25, -6.1, 29.75], [-4.65, -3.79, 29.51], [3.3, -6.77, 28.72], [1.79, -6.25, 28.29], [1.18, -7.53, 27.52], [1.98, -4.96, 27.35], [2.8, -8.99, 27.58], [0.57, -0.61, 46.89], [-6.9, -4.61, 47.04], [2.28, -1.93, 47.04], [1.85, -3.24, 46.2], [0.26, -2.88, 45.85], [8.21, -5.77, 44.89], [-1.63, -3.37, 44.58], [-3.62, -4.68, 44.56], [2.7, -3.41, 44.83], [-3.74, -7.86, 44.17], [4.11, -3.52, 44.03], [-0.43, -0.39, 43.3], [-1.17, -1.77, 42.86], [-7.66, -6.1, 42.83], [-1.24, -10.49, 42.62], [-3.6, -6.1, 42.56], [3.85, -3.9, 42.47], [-5.48, -6.71, 41.43], [-7.03, -6.31, 41.34], [-0.93, -3.35, 40.66], [1.08, -1.88, 40.53], [-7.25, -4.94, 40.45], [-2.78, -7.4, 40.39], [-3.38, -4.83, 40.3], [3.45, -3.34, 40.19], [-2.63, -6.03, 39.49], [7.67, -5.52, 39.37], [-0.31, -2.83, 38.44], [-7.94, -6.21, 38.33], [-5.65, -7.56, 38.22], [-3.29, -6.24, 38.02], [-5.67, -4.95, 37.9], [-4.82, -6.3, 37.52], [-0.36, -3.18, 36.86], [0.48, -10.21, 36.48], [-1.9, -3.25, 36.36], [0.46, -1.92, 36.17], [2.76, -3.26, 36.05], [-4.87, -6.66, 35.95], [4.7, -3.97, 35.02], [-2.56, -3.45, 34.89], [0.14, -0.46, 34.19], [6.97, -4.65, 34.08], [-2.41, -2.08, 34.0], [2.06, -4.54, 33.93], [2.52, -1.92, 33.85], [-4.26, -6.13, 33.72], [1.83, -3.17, 33.04], [0.29, -2.69, 32.98], [8.49, -5.54, 32.0], [-1.61, -3.37, 31.85], [-3.97, -4.66, 31.8], [2.46, -3.39, 31.55], [-4.03, -7.71, 31.49], [4.0, -3.41, 31.04], [8.28, -5.99, 30.46], [-1.47, -1.6, 30.31], [-7.82, -6.26, 29.83], [7.32, -4.8, 29.86], [-3.57, -6.08, 29.79], [4.15, -3.7, 29.45], [-5.48, -6.54, 28.52], [-7.13, -6.33, 28.35], [1.24, -1.99, 27.55], [-7.44, -4.95, 27.6], [3.11, -3.1, 27.35]], "relaxed_positions_A": [[-2.94, -2.11, 6.72], [-0.02, -0.12, 8.06], [4.37, -7.51, 8.44], [-1.48, -1.83, 8.45], [-0.02, -3.54, 8.8], [5.83, -7.23, 10.17], [-2.93, -5.34, 11.84], [0.0, -3.31, 13.11], [1.46, -5.01, 13.56], [-1.46, -5.01, 13.56], [5.85, -6.7, 14.02], [-2.93, -4.67, 15.28], [0.0, -2.84, 16.94], [5.85, -6.49, 18.21], [-1.46, -2.5, 18.66], [4.39, -8.18, 18.66], [-2.93, -4.2, 19.12], [0.0, -2.17, 20.38], [5.8, -5.87, 22.45], [-2.95, -4.13, 23.08], [-1.43, -5.73, 23.71], [1.4, -5.68, 24.23], [-0.02, -1.77, 24.32], [-0.31, -5.34, 25.64], [2.91, -2.11, 6.72], [-2.94, -5.8, 8.06], [1.44, -1.83, 8.44], [-4.41, -7.51, 8.45], [-2.95, -9.22, 8.8], [-5.87, -7.23, 10.17], [2.93, -5.34, 11.84], [-2.93, -8.99, 13.11], [7.31, -5.01, 13.56], [4.39, -5.01, 13.56], [-5.85, -6.7, 14.02], [2.93, -4.67, 15.28], [-2.93, -8.52, 16.94], [-5.85, -6.49, 18.21], [-4.39, -8.18, 18.66], [1.46, -2.5, 18.66], [2.93, -4.2, 19.12], [-2.93, -7.85, 20.38], [-6.03, -6.11, 21.95], [2.94, -3.96, 24.0], [4.41, -5.7, 24.23], [7.36, -5.68, 24.12], [-2.84, -7.54, 23.91], [5.93, -5.48, 25.93], [-0.02, -7.79, 6.72], [2.91, -5.8, 8.06], [-1.48, -7.51, 8.44], [1.44, -7.51, 8.45], [2.9, -9.22, 8.8], [-0.02, -7.23, 10.17], [0.0, -11.02, 11.84], [2.93, -8.99, 13.11], [-4.39, -5.01, 13.56], [-7.31, -5.01, 13.56], [0.0, -6.7, 14.02], [0.0, -10.35, 15.28], [2.93, -8.52, 16.94], [0.0, -6.49, 18.21], [1.46, -8.18, 18.66], [-1.46, -8.18, 18.66], [0.0, -9.88, 19.12], [2.93, -7.85, 20.38], [0.29, -5.97, 22.24], [0.07, -9.68, 23.72], [-7.31, -5.8, 23.84], [-4.34, -5.87, 23.47], [2.92, -7.41, 24.5], [-5.6, -5.7, 25.36], [0.58, -6.3, 46.89], [1.89, -4.61, 47.04], [2.29, -7.61, 47.04], [1.86, -8.92, 46.21], [0.27, -8.56, 45.86], [-0.55, -5.77, 44.9], [-1.62, -9.05, 44.58], [5.16, -4.69, 44.57], [2.71, -9.09, 44.83], [5.04, -7.86, 44.17], [-4.66, -3.52, 44.04], [-0.42, -6.07, 43.31], [-1.16, -7.45, 42.87], [1.12, -6.1, 42.83], [-1.24, -4.81, 42.62], [5.18, -6.1, 42.56], [-4.92, -3.9, 42.48], [3.31, -6.71, 41.43], [1.75, -6.31, 41.34], [-0.92, -9.03, 40.66], [1.09, -7.57, 40.54], [1.53, -4.94, 40.46], [6.01, -7.4, 40.39], [5.4, -4.83, 40.31], [3.46, -9.02, 40.2], [6.15, -6.04, 39.5], [-1.1, -5.52, 39.38], [-0.31, -8.51, 38.44], [0.84, -6.21, 38.34], [3.14, -7.57, 38.22], [5.5, -6.24, 38.02], [3.12, -4.95, 37.9], [3.96, -6.3, 37.52], [-0.35, -8.86, 36.87], [0.49, -4.53, 36.48], [-1.89, -8.93, 36.37], [0.47, -7.6, 36.17], [2.76, -8.95, 36.05], [3.91, -6.66, 35.95], [-4.07, -3.97, 35.02], [-2.55, -9.14, 34.89], [0.14, -6.14, 34.19], [-1.8, -4.66, 34.08], [-2.4, -7.76, 34.0], [-6.7, -4.55, 33.93], [2.52, -7.6, 33.85], [4.52, -6.13, 33.73], [1.82, -8.85, 33.06], [0.29, -8.37, 32.98], [-0.23, -5.51, 31.91], [-1.59, -9.04, 31.83], [4.84, -4.67, 31.71], [2.44, -9.06, 31.55], [4.74, -7.71, 31.5], [-4.78, -3.41, 31.08], [-0.5, -5.9, 30.36], [-1.38, -7.27, 30.22], [0.9, -5.86, 29.53], [-1.58, -4.77, 29.83], [5.25, -6.12, 29.77], [-4.66, -3.76, 29.5], [3.3, -6.75, 28.62], [1.77, -6.25, 28.22], [1.14, -7.55, 27.49], [1.93, -5.0, 27.2], [2.74, -9.02, 27.63], [0.58, -0.62, 46.89], [-6.89, -4.61, 47.04], [2.29, -1.93, 47.04], [1.86, -3.24, 46.21], [0.27, -2.88, 45.86], [8.22, -5.77, 44.9], [-1.62, -3.37, 44.58], [-3.62, -4.69, 44.57], [2.71, -3.41, 44.83], [-3.73, -7.86, 44.17], [4.12, -3.52, 44.04], [-0.42, -0.39, 43.31], [-1.16, -1.77, 42.87], [-7.65, -6.1, 42.83], [-1.24, -10.49, 42.62], [-3.59, -6.1, 42.56], [3.86, -3.9, 42.48], [-5.47, -6.71, 41.43], [-7.02, -6.31, 41.34], [-0.92, -3.35, 40.66], [1.09, -1.89, 40.54], [-7.24, -4.94, 40.46], [-2.77, -7.4, 40.39], [-3.37, -4.83, 40.31], [3.46, -3.34, 40.2], [-2.62, -6.04, 39.5], [7.68, -5.52, 39.38], [-0.31, -2.83, 38.44], [-7.94, -6.21, 38.34], [-5.64, -7.57, 38.22], [-3.28, -6.24, 38.02], [-5.66, -4.95, 37.9], [-4.82, -6.3, 37.52], [-0.35, -3.18, 36.87], [0.49, -10.21, 36.48], [-1.89, -3.25, 36.37], [0.47, -1.92, 36.17], [2.76, -3.27, 36.05], [-4.86, -6.66, 35.95], [4.7, -3.97, 35.02], [-2.55, -3.46, 34.89], [0.14, -0.46, 34.19], [6.98, -4.66, 34.08], [-2.4, -2.08, 34.0], [2.07, -4.55, 33.93], [2.52, -1.92, 33.85], [-4.25, -6.13, 33.73], [1.83, -3.17, 33.05], [0.3, -2.69, 32.97], [8.51, -5.5, 31.96], [-1.6, -3.38, 31.86], [-3.95, -4.67, 31.77], [2.46, -3.38, 31.55], [-4.02, -7.71, 31.47], [4.0, -3.41, 31.04], [8.27, -5.96, 30.43], [-1.45, -1.6, 30.3], [-7.84, -6.16, 29.73], [7.27, -4.8, 29.82], [-3.55, -6.09, 29.79], [4.12, -3.69, 29.44], [-5.5, -6.5, 28.45], [-7.16, -6.35, 28.27], [1.22, -2.05, 27.54], [-7.47, -5.03, 27.39], [3.09, -3.13, 27.4]], "largest_force_eV_per_A": 0.062}, "notes_on_the_results": {"warnings": ["Alone, the slab of La₂Si₂O₇ has rearranged, moving an atom of La by 2.6 Å. Its bare levels are that slab's, and the work is measured against it.", "The joined cell is the search's own, and wasn't started again from the lower bare film, so it may not be the lowest. A lower one would have a higher work, and could have another line-up and dipole.", "The comparison with measurements had each search's own bare slabs and joined cell, so it doesn't test a work that is found this way."], "why_null": "Values of valence_offset_eV, conduction_offset_eV, work_of_separation_J_per_m2, interface_dipole_eV and alignment that aren't known to be sound are left out."}, "run_times": ["structure search with the learned potential PET-MAD and D3 (204 atoms): 858 s on 16 vCPUs (AMD EPYC).", "r²SCAN+rVV10 potentials and edges of a bulk crystal in our DFT code, 2 runs (6 to 44 atoms): 6 to 11 s each on 16 vCPUs (AMD EPYC).", "HSE06 band edges of a bulk crystal in our DFT code (6 atoms): 11 s on 16 vCPUs (AMD EPYC).", "HSE06 band edges of a bulk crystal in our DFT code (44 atoms): 19 s on 60 vCPUs (AMD EPYC).", "r²SCAN+rVV10 relaxation of a slab in our DFT code, 5 runs (72 to 204 atoms): 95 to 740 s each on 16 vCPUs (AMD EPYC).", "r²SCAN+rVV10 single point of a slab in our DFT code, 5 runs (72 to 204 atoms): 34 to 181 s each on 16 vCPUs (AMD EPYC).", "r²SCAN+rVV10 relaxation of the film that starts from the table's slab in our DFT code (132 atoms): 227 s on 16 vCPUs (Intel Xeon).", "r²SCAN+rVV10 single point of the film that starts from the table's slab in our DFT code (132 atoms): 59 s on 16 vCPUs (Intel Xeon).", "HSE06 band edges of SiSe₂, at listed points and over the zone, in our DFT code (6 atoms): 18 s on 16 vCPUs (Intel Xeon).", "HSE06 band edges of La₂Si₂O₇, at listed points and over the zone, in our DFT code (44 atoms): 33 s on 16 vCPUs (Intel Xeon)."]}